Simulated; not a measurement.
{"material": "P6₃22 Ni₃N(0001) on P-3m1 SrMg₂Sb₂(0001)", "family": "metals on semiconductors and insulators", "design": {"substrate": "SrMg2Sb2", "film": "Ni3N", "fit": 1}, "method": "One abrupt interface between two stoichiometric slabs in vacuum, at 0 K, with the film strained to the substrate. Indices are on the axes of each space group's standard setting. Each crystal was relaxed beforehand in r²SCAN+rVV10 in VASP. The learned potential PET-MAD ranked its faces and endings, and with D3 chose the arrangement, and but for magnetic metals and some other magnets set the film's thinning and inner displacements and each slab's far face, which DFT holds as they are. r²SCAN+rVV10 in our DFT code (PAW, 480 eV, dipole correction) relaxed up to 6 Å on each side of the interface, and the same atoms of each slab alone, for up to three pairs of endings. The values are those of the pair with the highest work of separation less the cost of its two cuts, which is the potential's less what the bare slabs gain in DFT. Band edges are those of the unstrained bulk crystals in HSE06, plus any spin–orbit shift from r²SCAN in VASP, lined up by the atoms' potentials in each slab's middle, and followed to the interface along any field there.", "check_against_measurements": {"summary": "The barriers were compared with published measurements on 249 pairs, whatever face was measured and with a pair's two barriers related by its measured gap, and were 0.45 eV off for electrons and 0.53 for holes (root mean square), with the largest misses on wide gaps. Their differences between two substrates under one metal beat predicting none, though for electrons only narrowly without the gaps of over 5 eV, but those between two metals on one substrate didn't: they were 0.44 eV off against 0.38, though 70% of those measured at 0.2 eV or more had the right sign. The works were compared with those of 62 pairs, mostly from liquid drops on ceramics or glass and then raised by 28% (the median by which the solid metals' calculated surface energies exceed their liquids' measured surface tensions), and were 0.76 J/m² too high on average, most of all on nitrides, SiC and diamond, and their differences were worse than predicting none (1.04 against 0.54 J/m²). The dipole is unchecked. Where two metals' barriers were calculated to differ by 0.65 eV or more, the measured difference was typically a third of that, so a ranking of metals is the calculation's, and may not hold in real contacts. The 25 electron barriers that were calculated at 0.6 eV or less, with 1.5 eV or more for holes, were 0.5 eV too low on average. About a fifth of the library was added after this comparison: most of its magnets, ordered alloys and semimetals, every crystal of over 24 atoms, and those with Pr, Nd or a noble gas. Eleven electron barriers with those metals, seven of them Cr's, were then 0.77 eV off, or 0.43 without Cr on BN, which was 2.2 eV too low. Three more were stopped unfinished.", "properties": {"electron barrier": {"bar": "missed, with an error in a change of substrate of 0.63 eV, against a bar of 0.40 and 1.31 for predicting no change", "least_change_taken_as_resolved": "0.65 eV"}, "hole barrier": {"bar": "missed, with an error in a change of substrate of 0.80 eV, against a bar of 0.40 and 1.71 for predicting no change", "least_change_taken_as_resolved": "0.8 eV"}}, "failed": {"a barrier's change between two metals on one substrate": "an error of 0.44 eV, against a bar of 0.40 and 0.38 for predicting no change", "work of separation": "an error in a change of 1.04 J/m², against a bar of 0.45 and 0.54 for predicting no change"}}, "known_limit": "Against measurements of liquid metals on crystals with a gap, this method's works of separation did worse than predicting no change. They are those of ideal, clean faces, and can be many times the measured ones, above all on diamond, SiC and nitrides.", "warnings": ["Nothing tests how far the two crystals would react in time, or whether this interface could be grown. Other faces, endings or oxygen contents can give very different values."], "substrate": {"formula": "SrMg2Sb2", "space_group": "P-3m1", "lattice_lengths_A": [4.714, 4.714, 7.824], "face": "(0001)", "cells_in_the_ending": 1, "outer_planes_before_relaxing": "Mg, Sb at 0.9 Å, Sr at 2.9 Å", "on_the_relaxed_bare_face": "each element's outermost atom lies at a depth of 0.0 Å for Mg, 0.6 Å for Sb and 2.7 Å for Sr", "hse06_gap_eV": 1.29, "r2scan_rvv10_gap_without_spin_orbit_coupling_eV": 1.3, "spin_orbit_coupling_included": true, "bare_ionisation_energy_eV": 4.08, "bare_electron_affinity_eV": 2.78}, "film": {"formula": "Ni3N", "space_group": "P6_322", "lattice_lengths_A": [4.57, 4.57, 4.228], "face": "(0001)", "cells_in_the_ending": 1, "outer_planes_before_relaxing": "Ni₃, N at 1.1 Å, Ni₃ at 2.1 Å", "on_the_relaxed_bare_face": "each element's outermost atom lies at a depth of 0.0 Å for Ni and 0.7 Å for N", "note": "The lattice lengths are the unstrained crystal's, and the bare levels the strained film's.", "bare_work_function_eV": 5.15}, "fit": "1 cell of Ni₃N(0001) on 1 of SrMg₂Sb₂(0001), with [2-1-10] along [11-20], in 19.2 Å² and 39 atoms; the film is strained by +3.1% and +3.1% in the plane and −3.4% along its normal", "values": {"electron_barrier_eV": 0.36, "hole_barrier_eV": 0.94, "work_of_separation_J_per_m2": 2.21, "shortest_distance_across_A": 2.53, "interface_dipole_eV": 2.01}, "standard_errors": {}, "definitions": {"electron_barrier_eV": "The substrate's conduction edge less the Fermi level.", "hole_barrier_eV": "The Fermi level less the substrate's valence edge.", "work_of_separation_J_per_m2": "The energy to part the interface into two relaxed slabs, with the film still strained.", "shortest_distance_across_A": "The shortest distance between an atom of the substrate and one of the film.", "interface_dipole_eV": "How far joining raises the film's levels against the substrate's, from where a common vacuum level puts them."}, "search": ["the learned potential PET-MAD, with D3's dispersion, relaxed 32 placings of 2 pairs of endings, and has a work of separation of 2.31 J/m² for this one", "SrMg₂Sb₂ ends, before relaxing and in one cell of its face, in Mg, Sb at 0.9 Å, Sr at 2.9 Å", "Ni₃N ends, before relaxing and in one cell of its face, in Ni₃, N at 1.1 Å, Ni₃ at 2.1 Å", "Ni₃N is chiral, and the search may have laid it in either hand"], "other_endings": ["in the same DFT with Ni₃N ending in N, Ni₃ at 1.1 Å, N at 2.1 Å, which ranks 1.07 J/m² behind: electron barrier 1.37 eV, hole barrier −0.08 eV, dipole +1.33 eV and work of separation 1.13 J/m², with a bare work function of 5.48 eV for Ni₃N and N–Mg nearest across (its joined cell's furthest atom, of N, moved 0.24 Å; less sure, for charge in r²SCAN's own bands and a negative barrier)"], "bonding": "shortest distance across 2.53 Å (Ni–Mg, the film's atom first); contacts within 1.17 times their covalent radii and 0.7 Å of both atoms' shortest: Ni–Mg 15.6 per nm² at 2.53–2.54 Å, Ni–Sb 15.6 per nm² at 2.72–2.73 Å", "structure": {"cell_A": [[4.714, 0.0, 0.0], [-2.357, 4.082, 0.0], [0.0, 0.0, 48.0]], "symbols": "Mg Sb Sr Sb Mg Mg Sb Sr Sb Mg Mg Sb Sr Sb Mg N Ni Ni Ni N Ni Ni Ni N Ni Ni Ni N Ni Ni Ni N Ni Ni Ni N Ni Ni Ni", "substrate_atoms": 15, "positions_from_the_learned_potential_A": [[2.35, 1.36, 7.27], [-0.0, 2.72, 7.82], [0.0, 0.0, 9.93], [2.36, 1.36, 11.92], [-0.0, 2.72, 12.81], [2.36, 1.36, 14.82], [-0.0, 2.72, 15.71], [0.0, 0.0, 17.73], [2.36, 1.36, 19.74], [-0.0, 2.72, 20.64], [2.36, 1.36, 22.64], [-0.0, 2.72, 23.54], [2.36, 4.08, 25.48], [2.36, 1.36, 27.56], [0.0, 2.72, 27.89], [2.38, 1.35, 40.73], [0.78, 4.07, 39.94], [-1.54, 2.69, 39.94], [0.82, 1.37, 39.94], [-2.34, 4.07, 38.95], [1.57, 2.72, 37.89], [-0.77, 4.05, 37.89], [-0.74, 1.36, 37.89], [2.38, 1.35, 36.89], [0.8, 4.06, 35.87], [-1.54, 2.71, 35.88], [0.8, 1.36, 35.88], [-2.33, 4.07, 34.85], [1.58, 2.7, 33.84], [-0.75, 4.06, 33.84], [-0.76, 1.36, 33.84], [2.38, 1.35, 32.81], [0.8, 4.03, 31.82], [-1.52, 2.72, 31.82], [0.79, 1.38, 31.82], [-2.33, 4.08, 30.76], [1.66, 2.67, 29.82], [1.62, 0.06, 29.84], [3.87, 1.32, 29.83]], "relaxed_positions_A": [[2.35, 1.36, 7.27], [-0.0, 2.72, 7.82], [0.0, 0.0, 9.93], [2.36, 1.36, 11.92], [0.0, 2.72, 12.81], [2.36, 1.36, 14.82], [0.0, 2.72, 15.71], [0.0, 0.0, 17.73], [2.36, 1.36, 19.74], [0.0, 2.72, 20.64], [2.36, 1.36, 22.64], [0.0, 2.72, 23.54], [2.36, 4.08, 25.51], [2.37, 1.36, 27.57], [0.01, 2.72, 27.98], [2.38, 1.34, 40.81], [0.77, 4.06, 40.02], [-1.54, 2.68, 40.01], [0.82, 1.37, 40.02], [-2.34, 4.07, 39.03], [1.57, 2.72, 37.97], [-0.77, 4.05, 37.97], [-0.75, 1.36, 37.97], [2.37, 1.35, 36.97], [0.8, 4.06, 35.95], [-1.54, 2.71, 35.95], [0.79, 1.36, 35.95], [-2.34, 4.07, 34.93], [1.57, 2.71, 33.92], [-0.76, 4.06, 33.91], [-0.76, 1.36, 33.91], [2.38, 1.35, 32.9], [0.8, 4.05, 31.89], [-1.53, 2.71, 31.88], [0.8, 1.37, 31.87], [-2.33, 4.07, 30.81], [1.71, 2.66, 29.87], [1.59, 0.13, 29.88], [3.83, 1.27, 29.87]], "largest_force_eV_per_A": 0.015}, "run_times": ["structure search with the learned potential PET-MAD and D3 (39 atoms): 98 s on 16 vCPUs (AMD EPYC).", "r²SCAN+rVV10 potentials and edges of a bulk crystal in our DFT code (5 atoms): 6 s on 16 vCPUs (AMD EPYC).", "HSE06 band edges of a bulk crystal in our DFT code (5 atoms): 12 s on 16 vCPUs (AMD EPYC).", "r²SCAN+rVV10 relaxation of a slab in our DFT code, 5 runs (15 to 39 atoms): 21 to 115 s each on 16 vCPUs (AMD EPYC).", "r²SCAN+rVV10 single point of a slab in our DFT code, 5 runs (15 to 39 atoms): 12 to 113 s each on 16 vCPUs (AMD EPYC, Intel Xeon)."]}